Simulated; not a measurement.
{"property": "ideal biaxial strength", "host": "GeTe", "host_structure": "polar rhombohedral", "load": "biaxial tension in (1 1 -2 0)", "series": ["Ideal strengths of polar rhombohedral GeTe", "The ideal strength of polar rhombohedral crystals in biaxial tension in (1 1 -2 0)"], "definition": "The crystal is stretched equally along x and y, in (1 1 -2 0), as in a strained film. It is free along the normal, and its atoms relax. The stress is the mean of xx and yy. The x axis is along [1 -1 0 0]. The ideal strength is the first peak of the true stress against the engineering strain, along a path that keeps the cell's periodicity and the symmetry that the load leaves. It is an upper bound for a crystal with no defects, and real ones usually fail far below it.", "method": "r²SCAN, PBEsol and RPBE each relaxed the crystal and followed its own path, in VASP 6.6.1 (a patched build), in a cell of 2 atoms with 5,832 k-points and Gaussian smearing of 0.1 eV. All values are from plane waves to 600 eV and the PAW datasets Ge_d_GW and Te (but Te_GW in HSE06). Stresses were corrected for the basis's Pulay stress. An optimiser of ours relaxed whatever the load's symmetry leaves free, until what was left should change the stress by about 1% or 0.02 GPa, though a point, even the peak, can be some 6% high where the crystal is about to give way. The highest point was then nudged, within that symmetry, and relaxed again more tightly. A fall of under 2% or 0.03 GPa isn't counted as a peak. The peak is the highest calculated point, so its strain can be off by half a step, and its stress can be about 2% low. HSE06 is a single point at r²SCAN's peak, on 125 k-points. Its stress is the slope of its energy along that path, with r²SCAN's change to the finer mesh added, so it only estimates its own peak. The runs had no spin, and at the highest stress a start from parallel moments found no lower state. r²SCAN's path was tested near its highest stress, and further back if it was unstable there. The test took the phonons by finite displacements (Phonopy), at the 16 wavevectors of a supercell of 32 atoms with 36 k-points, and long waves in every direction from the elastic constants under that stress. It misses instabilities at other wavevectors, and any that has healed by that strain. Wavevectors are in the conventional cell's reciprocal vectors. Gaps are those on the k-mesh. There is no spin–orbit coupling, zero-point motion or temperature.", "known_errors": "Values of this sort haven't been checked against measurements. In a sample of cases, a finer k-mesh with less smearing moved most peaks by under 1%, but several metals' by up to 7%. Where a curve pauses, the mesh can also decide whether that pause counts as the first peak, and so change the value severalfold. Single points in a second code, our DFT code, on the same structures gave most peak stresses within 2%, and all over 1 GPa within 6%. Where PBEsol's peak was estimated in the same way as HSE06's, as a test, it missed that functional's own by 1% at the median, but by over 10% in a few cases.", "doubts": ["Some of these results are doubtful; see the notes after them."], "peak_stress_GPa": {"r2SCAN": 3.6, "PBEsol": 5.12, "RPBE": 2.53, "HSE06": 3.7}, "agreement": "The methods span 2.59 GPa, or 69% of their mean size.", "strain_at_the_peak_percent": {"r2SCAN": 12.0, "PBEsol": 14.0, "RPBE": 11.0}, "how_the_path_ends": {"r2SCAN, PBEsol and RPBE": "The stress passes through a smooth peak."}, "earlier_instability": "In r²SCAN the path becomes unstable at about 6.5% strain and 2.91 GPa, which is 81% of its highest stress, by a long elastic wave that runs along about (-0.1, -1, 0) in x, y and z and moves the atoms along (1, -0.3, 0). Beyond that the crystal would leave this path. It may fail there, or turn into a less symmetric form that carries more, which wasn't followed.", "peak_stress_over_modulus_under_this_load_r2SCAN": 0.051, "unstrained_crystal": {"space_group": "R3m (160)", "conventional_cell_to_which_the_indices_refer": {"r2SCAN": {"a_ang": 4.19, "c_ang": 11.051, "gamma": 120.0}, "PBEsol": {"a_ang": 4.164, "c_ang": 10.444, "gamma": 120.0}, "RPBE": {"a_ang": 4.261, "c_ang": 11.35, "gamma": 120.0}}, "modulus_under_this_load_from_the_elastic_constants_r2SCAN_GPa": 71, "the_same_from_a_parabola_through_the_path's_first_three_points_r2SCAN_GPa": 72, "structure_r2SCAN": {"cell_ang": [[1.209, -3.684, 2.095], [-2.419, -3.684, 0.0], [1.209, -3.684, -2.095]], "atoms_ang": ["Ge 0.000 -2.564 0.000", "Te 0.000 -8.487 0.000"]}}, "path_r2SCAN": {"columns": ["strain_percent", "stress_GPa", "energy_meV_per_atom", "volume_change_percent", "strain_along_z_percent", "the_Ge–Te_bond_that_stretches_most_ang", "gap_eV"], "rows": ["0.0 | 0.0 | 0.0 | 0.0 | 0.0 | 3.297 | 0.59", "0.8 | 0.55 | 0.9 | 1.3 | -0.3 | 3.335 | 0.52", "2.0 | 1.24 | 4.8 | 3.2 | -0.8 | 3.396 | 0.44", "4.0 | 2.13 | 17.1 | 6.4 | -1.6 | 3.497 | 0.32", "6.0 | 2.79 | 35.1 | 9.5 | -2.5 | 3.591 | 0.22", "8.0 | 3.24 | 57.3 | 12.7 | -3.4 | 3.68 | 0.15", "10.0 | 3.48 | 82.1 | 15.9 | -4.2 | 3.769 | 0.1", "12.0 | 3.6 | 108.4 | 19.1 | -5.1 | 3.85 | 0.11", "14.0 | 3.53 | 135.1 | 22.4 | -5.9 | 3.929 | 0.17", "16.0 | 3.38 | 161.2 | 25.7 | -6.6 | 4.004 | 0.25"]}, "tests_of_stability_r2SCAN": {"columns": ["strain_percent", "lowest_phonon", "stiffness_of_the_softest_long_wave_GPa"], "rows": ["6.0 | 1.07 THz at q = (0, 0.25, -1) | 1.2", "8.0 | 0.80 THz at q = (0, 0.25, -1) | -3.4", "10.0 | 0.47 THz at q = (0, 0.25, -1) | -5.6"]}, "path_PBEsol_strain_percent_and_stress_GPa": "0.0 0.0; 0.8 0.75; 2.0 1.71; 4.0 2.93; 6.0 3.83; 8.0 4.42; 10.0 4.83; 12.0 5.04; 14.0 5.12; 16.0 5.01; 18.0 4.74", "path_RPBE_strain_percent_and_stress_GPa": "0.0 0.0; 0.8 0.4; 2.0 0.93; 4.0 1.6; 6.0 2.06; 8.0 2.37; 10.0 2.52; 11.0 2.53; 12.0 2.52; 14.0 2.38", "at_the_highest_stress_r2SCAN": {"space_group": "Cm (8)", "stresses_xx_yy_zz_yz_xz_xy_GPa_tension_positive": [5.59, 1.61, 0.01, 0.0, 0.0, -0.95], "bonds_in_the_cell_with_their_lengths_unstrained_and_here_ang": ["1 Ge–Te: 3.30 to 3.85", "2 Ge–Te: 3.30 to 3.66", "1 Ge–Te: 2.82 to 3.05", "2 Ge–Te: 2.82 to 2.76"], "structure": {"cell_ang": [[1.355, -4.126, 1.988], [-2.709, -4.126, 0.0], [1.355, -4.126, -1.988]], "atoms_ang": ["Ge 0.009 -2.749 0.000", "Te -0.009 -9.628 0.000"]}}, "gaps_there_on_HSE06's_mesh_eV": {"HSE06": 0.5, "r2SCAN": 0.28}, "notes_on_the_results": {"doubts": ["HSE06's estimate is rough, since on its coarser k-mesh the same estimate of r²SCAN's own stress is 10% off."]}, "run_times": ["r²SCAN relaxation of the crystal, in VASP (2 atoms): 570 s on 16 vCPUs (AMD EPYC).", "r²SCAN relaxations along the path, in VASP, 5 runs (2 atoms): 732 to 1,621 s each on 16 vCPUs (AMD EPYC, Intel Xeon).", "r²SCAN single point at the peak, and a trial of moments, in VASP (2 atoms): 796 s on 16 vCPUs (AMD EPYC).", "HSE06 single point at the peak, in VASP (2 atoms): 604 s on 32 vCPUs (AMD EPYC).", "r²SCAN single point at the peak, in VASP (2 atoms): 15 s on 16 vCPUs (AMD EPYC).", "r²SCAN phonons and stiffness of the unstrained crystal, in VASP (32 atoms): 3,924 s on 32 vCPUs (AMD EPYC).", "r²SCAN phonons and stiffness of the strained crystal, in VASP, 3 runs (32 atoms): 3,990 to 6,716 s each on 32 vCPUs (AMD EPYC, Intel Xeon).", "PBEsol relaxation of the crystal, in VASP (2 atoms): 159 s on 16 vCPUs (AMD EPYC).", "PBEsol relaxations along the path, in VASP, 2 runs (2 atoms): 114 to 1,229 s each on 16 vCPUs (AMD EPYC, Intel Xeon).", "RPBE relaxation of the crystal, in VASP (2 atoms): 196 s on 16 vCPUs (AMD EPYC).", "RPBE relaxations along the path, in VASP (2 atoms): 1,141 s on 16 vCPUs (Intel Xeon)."]}